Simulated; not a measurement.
{"title": "Ordered monolayers of R–COOH (R = dodecyl) on bare β-Mo₂N(001), with an N-rich top layer", "method": "Plane-wave PAW DFT in VASP 6.6.1, at 0 K with no vibrations. rev-vdW-DF2 relaxed the structures, and r²SCAN+rVV10, optB88-vdW and BEEF-vdW are single points on those. The three vdW-DFs use VASP's recommended PAW datasets at 500 eV, and r²SCAN+rVV10 harder ones at 600 eV. The single points have real-space projectors, a dipole correction and on a metal a finer mesh of k-points than the relaxations. Smearing is Gaussian, of 0.15 eV on a metal and otherwise 0.03, and energies are extrapolated to none. At each density, rigid molecules with extended chains were packed from random starts, the learned potential PET-MAD-S with D3 relaxed and varied the best of those, and DFT relaxed the lowest few. The free molecule is the lowest of up to four conformers, with its chain extended. A second search on the potential began from the lowest arrangements of the heads and their protons that it had found with ethyl tails.", "known_errors": "This kind of calculation missed our marks against measured monolayers, each of which was compared at its measured density, or else at the one with the lowest energy per molecule. For 33 layers the change of work function was off by 0.5 to 0.6 eV (69 to 87%, by the functional), mostly too negative, which is about as poor as guessing one value. Only 8 of those were measured from a clean face, and there rev-vdW-DF2 was off by 0.4 eV (56%). The tilts of 22 were off by 23° (109%), mostly too large. The thicknesses of 13 were off by 18%, and the densities of 18 by 19%, both mostly too small. The energies are unchecked. A second, harder search of 55 random layers found a packing over 0.1 eV lower for 3 of them, by up to 0.3 eV (16%). It moved their changes of work function, which depend strongly on the packing, by about 0.14 eV (12%) on average, and by up to 1.6 eV. Finer k-points moved 16 layers' energies by at most 0.02 eV (0.3% on average). The layer is a perfect crystal with at most three molecules in its cell, on a flat face. So small a cell can space the heads unevenly, which overstates a layer's crowding. A real layer has disordered chains, domains and pinholes, and may rebuild the face, as thiolates do on Cu, Ag and Au by binding adatoms. The search started from the stated form of the head, with acidic protons free to move, so another form may be lower. No barrier to forming the layer, or to its falling apart, was calculated. The energies leave out the entropy that a gas loses on binding, and any solvent, so they don't by themselves say which density forms. ", "face": {"name": "bare β-Mo₂N(001), with an N-rich top layer", "made": "The slab was cut from the bulk crystal, with 4 atomic layers. The lowest 2 are held at the bulk's places. A wide search with a learned potential then found this form, in which the second layer's N have moved up into the top one. In rev-vdW-DF2, in our DFT code and a larger cell, it's 1.7 eV per nm² lower than the relaxed cut. It keeps the lattice constants of r²SCAN+rVV10, and was relaxed again in each layer's own cell.", "caveat": "In r²SCAN+rVV10 this slab can have weak magnetic moments, which may be an artefact of the functional. The values here are with no spin. A layer may bind the face as it was cut so much more strongly as to undo this form, which the search didn't try."}, "molecule": {"formula": "C₁₃H₂₆O₂", "smiles": "OC(=O)CCCCCCCCCCCC", "R": "dodecyl"}, "equation": "R–COOH → RCOO* + ½ H₂", "notation": "* marks what is on the face, and a negative energy is downhill from the clean face and the gas. A tilt is from the face's normal, and the thickness runs from the clean face's highest atom to each molecule's highest, both other than H, and is averaged over the cell's molecules. The change of work function is that of the vacuum level over the face, against that under the slab.", "layers": [{"molecules_per_nm²": 5.54, "area_per_molecule_Å²": 18.0, "molecules_in_the_cell": 1, "k_points": "10×10", "energy_of_the_equation_per_molecule_eV": {"rev-vdW-DF2": -3.02, "r²SCAN+rVV10": -3.27, "optB88-vdW": -3.55, "BEEF-vdW": -2.35}, "energy_per_area_in_rev-vdW-DF2_eV_per_nm²": -16.7, "change_of_work_function_eV": {"rev-vdW-DF2": -0.41, "r²SCAN+rVV10": -0.17, "optB88-vdW": -0.35, "BEEF-vdW": -0.2}, "work_function_of_the_clean_slab_eV": {"rev-vdW-DF2": 3.99, "r²SCAN+rVV10": 3.63, "optB88-vdW": 4.0, "BEEF-vdW": 3.95}, "tilt_of_each_tail_degrees": [23], "thickness_Å": 16.7, "gauche_bonds_within_the_cell's_tails": 0, "each_molecule's_bonds_to_the_face_Å": ["O–Mo 2.12, O–Mo 2.17"], "packings_relaxed_with_the_potential": 192, "DFT's_other_packings_above_it_eV_per_molecule": [0.0, 0.0]}, {"molecules_per_nm²": 3.69, "area_per_molecule_Å²": 27.1, "molecules_in_the_cell": 2, "k_points": "5×7", "energy_of_the_equation_per_molecule_eV": {"rev-vdW-DF2": -3.01, "r²SCAN+rVV10": -3.23, "optB88-vdW": -3.48, "BEEF-vdW": -2.66}, "energy_per_area_in_rev-vdW-DF2_eV_per_nm²": -11.1, "change_of_work_function_eV": {"rev-vdW-DF2": -0.51, "r²SCAN+rVV10": -0.33, "optB88-vdW": -0.45, "BEEF-vdW": -0.33}, "work_function_of_the_clean_slab_eV": {"rev-vdW-DF2": 4.0, "r²SCAN+rVV10": 3.64, "optB88-vdW": 4.01, "BEEF-vdW": 3.96}, "tilt_of_each_tail_degrees": [48, 48], "thickness_Å": 13.1, "gauche_bonds_within_the_cell's_tails": 0, "each_molecule's_bonds_to_the_face_Å": ["O–Mo 2.13, O–Mo 2.15", "O–Mo 2.13, O–Mo 2.19"], "packings_relaxed_with_the_potential": 239, "DFT's_other_packings_above_it_eV_per_molecule": [0.05, 0.08]}], "between_the_densities": {"molecules_per_nm²_with_the_lowest_energy_per_molecule": {"rev-vdW-DF2": 5.54, "r²SCAN+rVV10": 5.54, "optB88-vdW": 5.54, "BEEF-vdW": 3.69}, "one_density_is_within_0.05_eV_of_the_lowest_in_every_method": false, "energy_of_each_added_molecule_eV": {"from 3.69 to 5.54 per nm²": {"rev-vdW-DF2": -3.1, "r²SCAN+rVV10": -3.3, "optB88-vdW": -3.7, "BEEF-vdW": -1.7}}, "note": "An added molecule's energy is a small difference between two layers, which magnifies their errors several times."}, "structure_of_one_layer": {"molecules_per_nm²": 5.54, "cell_Å": [[3.004, -3.004, 0.0], [3.004, 3.004, 0.0], [0.0, 0.0, 42.0]], "atoms_Å": ["Mo 3.00 0.00 1.00 held", "N 1.50 -1.50 1.11 held", "Mo 0.00 0.00 1.22 held", "Mo 1.50 1.50 2.97 held", "N 3.00 0.00 3.09 held", "Mo 1.50 -1.50 3.20 held", "Mo 2.97 3.00 5.07", "Mo 3.01 0.00 5.13", "Mo 1.49 -1.37 7.02", "N 2.88 3.00 7.10", "Mo 1.50 1.38 7.02", "N 3.12 0.00 7.18", "O 1.56 1.13 9.18", "C 1.73 -0.02 9.71", "O 1.53 -1.15 9.13", "C 2.35 -0.12 11.08", "C 2.15 1.02 12.07", "C 2.97 0.77 13.34", "C 2.80 1.82 14.44", "C 3.64 1.52 15.68", "C 3.47 2.53 16.81", "C 4.32 2.21 18.04", "C 4.15 3.21 19.18", "C 5.01 2.89 20.41", "C 4.84 3.87 21.56", "C 5.70 3.54 22.78", "C 5.54 4.52 23.94", "H 2.05 -1.09 11.51", "H 3.43 -0.22 10.84", "H 2.44 1.98 11.60", "H 1.08 1.10 12.33", "H 4.04 0.70 13.07", "H 2.70 -0.23 13.75", "H 1.73 1.88 14.72", "H 3.06 2.82 14.04", "H 3.38 0.51 16.06", "H 4.70 1.46 15.39", "H 2.41 2.58 17.10", "H 3.73 3.54 16.44", "H 5.39 2.17 17.75", "H 4.07 1.20 18.40", "H 4.41 4.23 18.82", "H 3.09 3.25 19.48", "H 6.07 2.85 20.11", "H 4.76 1.87 20.76", "H 5.09 4.90 21.21", "H 3.77 3.91 21.86", "H 5.45 2.52 23.13", "H 6.76 3.50 22.47", "H 6.20 4.26 24.78", "H 4.51 4.53 24.32", "H 5.79 5.55 23.63"]}, "run_times": ["rev-vdW-DF2 relaxation of a molecule in VASP, with the learned potential PET-MAD-S choosing the steps, 2 runs (41 atoms): 335 to 336 s each on 32 vCPUs (AMD EPYC).", "single points of a molecule in VASP, in rev-vdW-DF2, optB88-vdW, BEEF-vdW (41 atoms): 373 s on 32 vCPUs (AMD EPYC).", "single points of a molecule in VASP, in r²SCAN+rVV10 (41 atoms): 443 s on 32 vCPUs (AMD EPYC).", "rev-vdW-DF2 relaxation of a molecule in VASP, with the learned potential PET-MAD-S choosing the steps (2 atoms): 160 s on 8 vCPUs (AMD EPYC).", "single points of a molecule in VASP, in rev-vdW-DF2, optB88-vdW, BEEF-vdW (2 atoms): 206 s on 8 vCPUs (AMD EPYC).", "single points of a molecule in VASP, in r²SCAN+rVV10 (2 atoms): 183 s on 8 vCPUs (AMD EPYC).", "search over packings with the learned potential PET-MAD-S and D3, 6 runs (22 to 52 atoms): 155 to 1,133 s each on 16 vCPUs (AMD EPYC, Intel Xeon).", "rev-vdW-DF2 relaxation in VASP, with the learned potential PET-MAD-S choosing the steps, 6 runs (52 to 116 atoms): 701 to 8,860 s each on 32 vCPUs (AMD EPYC, Intel Xeon).", "rev-vdW-DF2 relaxation in VASP, with the learned potential PET-MAD-S choosing the steps, 4 runs (12 to 36 atoms): 475 to 7,163 s each on 16 vCPUs (AMD EPYC, Intel Xeon).", "single points in VASP, in rev-vdW-DF2, optB88-vdW, BEEF-vdW, 2 runs (52 to 116 atoms): 920 to 3,880 s each on 32 vCPUs (AMD EPYC, Intel Xeon).", "single points in VASP, in r²SCAN+rVV10, 4 runs (12 to 116 atoms): 1,359 to 6,194 s each on 32 vCPUs (AMD EPYC, Intel Xeon).", "single points in VASP, in rev-vdW-DF2, with spin, 2 runs (52 to 116 atoms): 681 to 2,531 s each on 32 vCPUs (AMD EPYC).", "single points in VASP, in rev-vdW-DF2, optB88-vdW, BEEF-vdW, 2 runs (12 to 36 atoms): 972 to 4,713 s each on 16 vCPUs (Intel Xeon).", "search over packings with the learned potential PET-MAD-S and D3, 6 runs (56 to 116 atoms): 578 to 1,495 s each on 32 vCPUs (AMD EPYC, Intel Xeon)."]}